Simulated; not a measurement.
{"formula": "Sc2Pt12Ge7", "space_group": "P-6", "property": "orbital make-up of the electronic states", "method": {"name": "r²SCAN, with Löwdin's projections of the states", "program": "our DFT code", "known_error": "In our tests on 61 crystals, our DFT code and VASP agreed within 0.05 eV on a centre and 1 point on a share nine times in ten, but another choice of orbitals often changes a share by 10 to 60% of itself, and typically moves a centre by 0.1 eV, or by 0.3 for an early metal's d and 0.7 for a metal's p."}, "notes": ["Our DFT code projects the states on free atoms' orbitals, made orthogonal by Löwdin's method, and our own script averages over energy, so counts and shares are approximate.", "A shell's centre is the mean energy of the middle 80% of its filled states, over all its element's atoms, and its marks are the means around their 10% and 90% points. Its count includes its share of the bonds, so a formally empty shell has one too.", "Energies are from the Fermi level, and states are counted down to −12 eV, or −17 for Sc 3d, Ge 4s and Ge 4p. A shell may have gaps between its marks, so its centre is a mean and needn't be a level. Weight in a distant band can pull a mark far out, and the centre too.", "Densities of states are of both spins, and are converged to about 5%, except beside narrow peaks and in dips. Those at the Fermi level are averaged over about 0.1 eV, so beside a steep edge they take in its tail.", "The rest of the states lies in shells that aren't named, such as most elements' outer s, or in no orbital, as between the atoms. Most metals' empty p shells aren't projected on, so their neighbours' counts and shares take in part of that weight.", "The d shell of Sc is wide enough to take in part of the neighbours' states, so its weight in the filled states and at the Fermi level can be too high.", "These states are calculated without spin–orbit coupling, which would split Pt 5d."], "structure": {"cell": {"a": 10.332, "c": 3.728}, "sites": [["Sc", "1a", 0, 0, 0], ["Sc", "1d", "1/3", "2/3", 0.5], ["Pt", "3j", 0.1323, 0.4179, 0], ["Pt", "3j", 0.4, 0.223, 0], ["Pt", "3k", 0.0451, 0.7976, 0.5], ["Pt", "3k", 0.5195, 0.0808, 0.5], ["Ge", "1e", "2/3", "1/3", 0], ["Ge", "3j", 0.0743, 0.6181, 0], ["Ge", "3k", 0.2592, 0.0434, 0.5]], "relaxed_in": "r²SCAN", "starting_structure": "a guess, made by putting other elements into a known structure and scaling its cell"}, "values": {"filled_shells": {"Sc 3d": {"electrons_per_atom": 1.7, "centre_eV": -2.52, "lower_mark_eV": -6.7, "upper_mark_eV": -0.3}, "Pt 5d": {"electrons_per_atom": 9.0, "centre_eV": -3.92, "lower_mark_eV": -6.3, "upper_mark_eV": -1.9}, "Ge 4s": {"electrons_per_atom": 1.4, "centre_eV": -10.06, "lower_mark_eV": -11.7, "upper_mark_eV": -3.1}, "Ge 4p": {"electrons_per_atom": 2.9, "centre_eV": -4.91, "lower_mark_eV": -7.4, "upper_mark_eV": -1.1}}, "states_at_the_fermi_level_per_eV_per_atom": 0.26, "mean_states_per_eV_per_atom_in_ranges_from_the_fermi_level": {"−1.5 to 0 eV": 0.39, "−0.3 to 0 eV": 0.3, "0 to 0.3 eV": 0.27, "0 to 1.5 eV": 0.4}, "shares_at_the_fermi_level_percent": {"Pt 5d": 39, "Ge 4p": 27, "Sc 3d": 20, "Ge 4s": 5, "the rest": 9}, "states_at_the_fermi_level_per_eV_per_atom_of_its_element": {"Sc 3d": 0.53, "Pt 5d": 0.18, "Ge 4s": 0.035, "Ge 4p": 0.21}}, "ground_state": {"method": "r²SCAN", "program": "our DFT code", "energy_above_hull_meV_per_atom": 106, "magnetic_order": "none"}, "notes_on_the_results": {"notes": ["Within 1.5 eV of the Fermi level the density of states, per eV and atom and averaged over about 0.1 eV, is highest (0.64) at the upper end of that range. Within 1.5 eV of the Fermi level it is lowest (0.26) at +0.05 eV."]}, "run_times": {"this_property": ["Our DFT code, r²SCAN single point with density of states (21 atoms, 160 k-points, 1,152-point k-mesh for the density of states): 3.8 min on 16 vCPUs (Intel Xeon)."]}}